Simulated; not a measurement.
{"series": "Paramagnetic Co on a cation's site, where that cation's formal charge and the defect's charge add to +1, with S = 1", "what_changes": "the host or the site, and with them perhaps the atom that holds the spin", "about": "These values are gathered from the members' own records, and the series may have further members that aren't given here. A pair of members is compared in the methods that have both. The methods disagree on it if two put it in opposite orders, each by more than any stated margin, and it's otherwise too close to tell if one is within that margin. Signs are counted likewise. A percentage is null where the mean size is within the margin. Agreement between methods doesn't show that they're right.", "quantities": [{"quantity": "the isotropic hyperfine coupling of ⁵⁹Co, in MHz", "methods_and_checks": ["These are calculated by DFT in VASP, in HSE06, a dielectric-dependent PBE0, r²SCAN and PBEsol, all at HSE06's static structure, with no spin–orbit coupling. Even in the hybrids, a small isotropic part can be off by tens of per cent or more for that reason, as each record's tests on radicals show. Each cell has one k-point. For the same spin density a coupling goes as 1/S. Against measured couplings, HSE06's median error in size was 7% for nuclei other than transition-metal guests' own, which passed our check, and 39% for those, which missed it: d³ and d⁵ ions were too small, and the d⁷ and d⁸ ions of Co, Ni and Cu too large."], "members": [{"member": "Co_Al(-2) in wurtzite AlN", "HSE06": -131.0, "DD-PBE0": -132.0, "PBEsol": -108.0}, {"member": "Co_Al(-2) in α-Al₂O₃", "HSE06": -183.0, "DD-PBE0": -189.0, "PBEsol": -161.0}, {"member": "Co_Hf(-3) in Hf₀.₅Zr₀.₅O₂ in hafnia's polar orthorhombic form, with Hf and Zr in alternate (001) planes", "note": "a small coupling of Zr is rough", "HSE06": -224.0, "DD-PBE0": -217.0}, {"member": "Co_Hf(-3) in hafnon, HfSiO₄", "HSE06": -198.0, "DD-PBE0": -199.0, "PBEsol": -183.0}, {"member": "Co_La(-2) in hexagonal La₂O₃", "HSE06": -148.0, "DD-PBE0": -138.0, "PBEsol": -55.2}, {"member": "Co_Mg(-1) in rock-salt MgO", "HSE06": -187.0, "DD-PBE0": -194.0, "PBEsol": -161.0}, {"member": "Co_Y(-2) in bixbyite Y₂O₃", "note": "on site 2 of Y's 2 kinds (6 O at a mean 2.28 Å in the crystal)", "HSE06": -351.0, "DD-PBE0": -360.0, "r²SCAN": -256.0, "PBEsol": -212.0}]}, {"quantity": "the net spin in the space that is nearer to the guest than to any other atom, in electrons", "methods_and_checks": ["These are calculated by DFT in VASP, in HSE06, a dielectric-dependent PBE0, r²SCAN and PBEsol, all at HSE06's static structure, with no spin–orbit coupling. Even in the hybrids, a small isotropic part can be off by tens of per cent or more for that reason, as each record's tests on radicals show. Each cell has one k-point. For the same spin density a coupling goes as 1/S. Against measured couplings, HSE06's median error in size was 7% for nuclei other than transition-metal guests' own, which passed our check, and 39% for those, which missed it: d³ and d⁵ ions were too small, and the d⁷ and d⁸ ions of Co, Ni and Cu too large."], "members": [{"member": "Co_Al(-2) in wurtzite AlN", "HSE06": 1.943, "DD-PBE0": 1.938, "r²SCAN": 1.9, "PBEsol": 1.833}, {"member": "Co_Al(-2) in α-Al₂O₃", "HSE06": 1.885, "DD-PBE0": 1.895, "r²SCAN": 1.861, "PBEsol": 1.826}, {"member": "Co_Hf(-3) in Hf₀.₅Zr₀.₅O₂ in hafnia's polar orthorhombic form, with Hf and Zr in alternate (001) planes", "note": "a small coupling of Zr is rough", "HSE06": 2.038, "DD-PBE0": 2.032, "r²SCAN": 2.02, "PBEsol": 1.99}, {"member": "Co_Hf(-3) in hafnon, HfSiO₄", "HSE06": 1.956, "DD-PBE0": 1.954, "r²SCAN": 1.986, "PBEsol": 1.988}, {"member": "Co_La(-2) in hexagonal La₂O₃", "HSE06": 1.994, "DD-PBE0": 1.985, "r²SCAN": 1.949, "PBEsol": 1.891}, {"member": "Co_Mg(-1) in rock-salt MgO", "HSE06": 1.909, "DD-PBE0": 1.919, "r²SCAN": 1.884, "PBEsol": 1.849}, {"member": "Co_Y(-2) in bixbyite Y₂O₃", "note": "on site 2 of Y's 2 kinds (6 O at a mean 2.28 Å in the crystal)", "HSE06": 2.129, "DD-PBE0": 2.137, "r²SCAN": 2.045, "PBEsol": 1.972}], "agreement": {"margin": 0.02, "all methods": {"on_each_member's_sign": {"agree": 7, "disagree": 0}, "on_each_pair's_order": {"agree": 14, "disagree": 1, "too_close_to_tell": 6}}, "DD-PBE0 against HSE06": {"on_each_member's_sign": {"agree": 7, "disagree": 0}, "on_each_pair's_order": {"agree": 19, "disagree": 0, "too_close_to_tell": 2}, "mean_difference": 0.000857, "mean_absolute_difference_as_percent_of_the_mean_size": 0.4, "mean_absolute_difference_in_changes_between_members_as_percent_of_their_mean_size": 9.8}, "r²SCAN against HSE06": {"on_each_member's_sign": {"agree": 7, "disagree": 0}, "on_each_pair's_order": {"agree": 18, "disagree": 1, "too_close_to_tell": 2}, "mean_difference": -0.0299, "mean_absolute_difference_as_percent_of_the_mean_size": 1.9, "mean_absolute_difference_in_changes_between_members_as_percent_of_their_mean_size": 39.9}, "PBEsol against HSE06": {"on_each_member's_sign": {"agree": 7, "disagree": 0}, "on_each_pair's_order": {"agree": 14, "disagree": 1, "too_close_to_tell": 6}, "mean_difference": -0.0721, "mean_absolute_difference_as_percent_of_the_mean_size": 4.1, "mean_absolute_difference_in_changes_between_members_as_percent_of_their_mean_size": 70.6}}}]}